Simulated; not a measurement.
{"title": "Diffusion of Si through Ti₂AlN, as an interstitial", "series": ["Guests in Ti₂AlN, between the sites", "Si in conducting nitrides, between the sites"], "method": "Plane-wave PAW DFT in our DFT code, in a neutral periodic cell of the ideal crystal, of fixed size, at 0 K, with no zero-point energy or spin–orbit coupling. The learned potential PET-OMat-S 1.0 proposed starting structures, and gives none of the values. r²SCAN relaxed them with quicker settings: a 2×2×2 k-mesh, a smearing of 0.2 eV, coarser grids, larger cores for a host's late metals, and plane waves that fade out around 390 eV. r²SCAN's energies are single points at those structures, on a 6×6×5 mesh (interpolated from a coarser one) with that cutoff at 510 eV and a search for lower electronic and magnetic states, and are extrapolated from a smearing of 0.1 eV to none. PBEsol, RPBE and optB86b-vdW gave single points on the coarse mesh, with spin only where r²SCAN has moments and with those structures stretched to each one's own lattice, and take r²SCAN's correction for the mesh. HSE06 did likewise at r²SCAN's lattice, for r²SCAN's lowest form and highest saddle alone, though a hybrid on so coarse a mesh is unreliable in a conductor.", "search": "The potential found 20 forms and tried 62 paths between them. r²SCAN then made 20 relaxations, screened the saddles that could matter by single points, and made 6 climbing-image elastic bands, from bent starts. No saddle's vibrations were calculated. The search lets the guest push out a host atom that stays near, but adds no other defect to the ideal crystal. This is diffusion through the perfect lattice, while in a real film grain boundaries are often much faster.", "definitions": "The migration barrier is the highest saddle of the lowest path found on which the guest can travel without end, over the defect's lowest form. The highest saddle over the guest's own element is the solution energy plus the barrier. The guest comes from diamond-cubic Si. A relaxation volume is by how much the defect would swell the crystal at a fixed shape (which the bulk modulus also assumes), and directions are on the conventional cell's three axes.", "known_errors": "Interstitials' barriers in compounds haven't been checked against measurements. In tests, a final mesh 1.6 times as dense moved 9 barriers by 0.01 eV on average (0.4% of their size, and 0.03 eV at most), and 21 vacancies' formation energies by 0.03 eV on average (1.4% of their size, and 0.13 eV at most). Cells of twice the size moved 14 barriers by 0.09 eV on average (3.0% of their size, and 0.39 eV at most), and 12 vacancies' formation energies by 0.07 eV on average (2.3% of their size, and 0.29 eV at most). VASP in our DFT code's place moved 7 barriers by 0.01 eV on average (0.3% of their size, and 0.02 eV at most), and 4 vacancies' formation energies by 0.01 eV on average (0.3% of their size, and 0.02 eV at most). The search can miss a lower path or form. Of 53 routes that a test searched again, twice as hard and with other potentials, 4 ended with a saddle or a resting form over 0.1 eV lower, and 2 with one that much higher, by up to 23% of the barrier. ", "host": {"name": "Ti₂AlN", "structure": "layered MAX phase", "space_group": "P6_3/mmc (194)", "r²SCAN lattice constants, Å": [2.977, 2.977, 13.621], "r²SCAN bulk modulus, GPa": 167, "supercell": "128 sites, at least 11.91 Å from their images", "formation energy, eV per atom": {"r²SCAN": -1.3, "PBEsol": -1.29, "RPBE": -1.07, "optB86b-vdW": -1.28}, "r²SCAN mean Bader charges, e": {"Ti": 1.36, "Al": -0.84, "N": -1.88}}, "values": {"migration barrier, eV": {"r²SCAN": 0.42, "PBEsol": 0.36, "RPBE": 0.37, "optB86b-vdW": 0.35, "HSE06": 0.41}, "solution energy, eV": {"r²SCAN": 1.39, "PBEsol": 1.36, "RPBE": 1.43, "optB86b-vdW": 1.38}, "highest saddle over the guest's own element, eV": {"r²SCAN": 1.81, "PBEsol": 1.72, "RPBE": 1.79, "optB86b-vdW": 1.73}, "directions": "That barrier is for travel within the (0 0 1) plane or any equivalent.", "migration barrier in all three dimensions (an upper bound), eV": {"r²SCAN": 7.26, "PBEsol": 6.92, "RPBE": 6.39, "optB86b-vdW": 6.81}, "agreement": "r²SCAN, PBEsol, RPBE and optB86b-vdW put the migration barrier from 0.35 to 0.42 eV, a spread of 17% of r²SCAN's value."}, "rates": {"about": "Each is log₁₀ of a rate in s⁻¹, as ν exp(−E/kT) with that functional's energy. ν is 2.8 THz, the frequency in a sine-shaped well of the limiting hop's r²SCAN height, length and mass. That leaves out the entropy and the number of equivalent hops, which can add two or more decades, and an error of 0.1 eV is 0.75 decades at 400 °C.", "one interstitial's passages over the highest saddle": {"100 °C": {"r²SCAN": 6.8, "PBEsol": 7.6, "RPBE": 7.5, "optB86b-vdW": 7.7}, "400 °C": {"r²SCAN": 9.3, "PBEsol": 9.8, "RPBE": 9.7, "optB86b-vdW": 9.8}, "800 °C": {"r²SCAN": 10.5, "PBEsol": 10.8, "RPBE": 10.7, "optB86b-vdW": 10.8}}}, "the lowest form, in r²SCAN": {"form": "The guest lies off the sites, 1.72 Å from the nearest.", "guest's nearest atoms' distances, Å": {"Al": [2.28, 2.29, 2.29], "Ti": [2.72, 2.72, 2.72, 2.72, 2.73, 2.73]}, "guest's Bader charge, e": -2.95, "guest's Bader volume, Å³": 25.7, "guest's moment, μB": 0.0, "relaxation volume, Å³": 8.4, "atoms around the guest (x y z from it, Å)": "Al 1.98 1.13 0.00; Al -0.02 -2.29 0.00; Al -1.97 1.15 0.00; Ti 1.47 -0.85 2.13; Ti 0.00 1.69 2.13; Ti 1.47 -0.85 -2.13; Ti 0.00 1.69 -2.13; Ti -1.47 -0.85 2.14; Ti -1.47 -0.85 -2.14; N 0.00 0.00 3.38; N 0.00 0.00 -3.38"}, "the highest saddle, in r²SCAN": {"on a hop in which": "the guest moves 2.97 Å", "guest's nearest atoms' distances, Å": {"Al": [2.29, 2.57, 2.59], "Ti": [2.54, 2.54, 2.97, 2.97]}, "guest's moment, μB": 0.0, "relaxation volume, Å³": 8.7, "atoms around the guest (x y z from it, Å)": "Al 2.00 1.12 0.00; Ti -0.99 -0.60 2.26; Ti -0.99 -0.60 -2.26; Al -2.56 0.29 0.00; Al -0.99 -2.39 0.00; Ti 0.53 1.98 2.14; Ti 0.53 1.98 -2.14; Ti 2.01 -0.58 2.15; Ti 2.01 -0.58 -2.15; Al -1.04 2.91 0.00; Al 2.02 -2.41 0.00"}, "path": {"about": "Energies here are r²SCAN's with the quicker settings, over form A, which is the lowest with the final ones. These hops can be repeated without end, and each round advances the guest by 2.98 Å along [0 1 0] on average.", "forms": {"A": {"energy, eV": 0.0, "form": "The guest lies off the sites, 1.72 Å from the nearest."}}, "hops": [{"from": "A", "to": "A", "in which": "the guest moves 2.97 Å", "top, eV": 0.42}]}, "run_times": ["r²SCAN relaxation of the perfect supercell, in our DFT code (128 atoms): 70 s on 16 vCPUs (AMD EPYC).", "r²SCAN single points at the full cutoff, on the fine mesh with a search for lower electronic states, and on the coarse mesh, in our DFT code, 4 runs (128 to 129 atoms): 373 to 3,566 s each on 32 vCPUs (AMD EPYC, Intel Xeon).", "single points in PBEsol, RPBE, optB86b-vdW, in our DFT code, 2 runs (128 to 129 atoms): 147 to 1,026 s each on 8 vCPUs (AMD EPYC).", "relaxations of a reference crystal or molecule in each functional, in our DFT code, 10 runs (1 to 8 atoms): 6 to 39 s each on 8 vCPUs (AMD EPYC, Intel Xeon).", "a search for forms and paths with the learned potential PET-OMat-S 1.0, which only proposes structures (129 atoms): 1,001 s on 8 vCPUs (AMD EPYC).", "a stretch of the search for the lowest path, which is many r²SCAN relaxations and elastic bands, in our DFT code, 3 runs (129 atoms): 3 to 3,549 s each on 16 vCPUs (AMD EPYC, Intel Xeon).", "single points in HSE06, in our DFT code (129 atoms): 84 s on one H100."]}